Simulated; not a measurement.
{"property": "local vibrational modes of a defect", "host": "monoclinic HfO₂", "formula": "HfO2", "defect": "an interstitial Li", "symbol": "Li_i", "charge": "+1", "space_group_of_the_host": "P2_1/c", "series": ["Local modes of an interstitial atom in monoclinic HfO₂", "Local modes of Li_i in monoclinic HfO₂, by charge", "Local modes of Li_i(+1) across hosts"], "method": "Every value is calculated by DFT, and not measured, in the plane-wave PAW program VASP 6.6.1, and is in the meta-GGA r²SCAN unless it's under another method's name. The cell has 96 sites, on the lattice of r²SCAN in our DFT code, with one mean-value k-point, a cutoff of 500 eV and the PAW files Hf_sv_GW, Li_sv_GW and O_GW_new. Its charge has a uniform background, and its forces no correction for that. Each run began with a rough one in PBEsol, from neutral atoms, whose mismatch in charge can set off a BRMIX warning there. The form and spin that it starts from were the lowest at this charge in HSE06, in a search of many sites, shapes and spins in our DFT code, on an earlier build, in which this charge is stable for some Fermi levels. That leaves out states whose carrier spreads into the host's bands. Such a search misses a lower form in about 4% of cases. r²SCAN relaxed that start, and moved the light atom (Li#1) by ±0.02 Å along three axes. The other force constants began as the perfect supercell's in r²SCAN, with guessed springs for new bonds. Those that a local mode needs were then calculated, by further moves along it, until at least 95% of it lay along calculated moves. That analysis is by our own code. To compare methods, the screened hybrid HSE06 and the GGAs PBEsol and RPBE were each set to relax the defect in that cell, and to move one light atom there along its stiffest axis. All keep that one lattice. Each method's own would change its values. There is no dispersion term, spin–orbit coupling, temperature or zero-point expansion of the lattice.", "lab_check": "For modes of heavier atoms, r²SCAN passed a check against 45 measured lines in semiconductors, with none in an oxide. It found no mode for one. Its harmonic values of the rest were 2.0% off on average and 9% at worst, and its changes between defects in one host were 8% off, with the right sign in 269 of the 270 that were over 3%. HSE06 was about 2% off, and PBEsol and RPBE 3 to 4% too low. Over both H and heavier atoms, 45 isotope shifts were 4.6% off. Most of the measured lines were read in abstracts, reviews and tables, and no mode in a gap of the host's bands was among them.", "known_error": "In 95 defects in oxides, nitrides and other crystals with wide gaps, a cell of about twice this size changed local modes by 0.5% on average and 2.6% at most, but for one that relaxed otherwise. A 2×2×2 k-mesh changed those of about 120 defects by 0.2% on average and 3% at most. Harder PAW files at 950 eV changed 115 defects' modes by 0.5% on average and 7% at most. Moving every atom changed three defects' by at most 0.2%. A mode near a band's edge can count as local in one cell and not in another, and one can be missed if it's weakly localised, above all in a gap, or if it lies mostly on a displaced neighbour. Under 1,000 cm⁻¹ HSE06's values, which come from its forces, are now and then rough. ", "definitions": "A local mode here lies outside the perfect crystal's phonon bands (over 1% above their top, or in a gap and 2.5% clear of them), and has at least 30% of its kinetic energy on the light atoms and their neighbours. The defect's other atoms may have modes of their own, which are given apart, and only where they were calculated and lie over 2% above the bands. The point group is that of the atoms within about 3 Å of the defect, to 0.05 Å. Modes that it makes degenerate are given as one, at their mean, since the cell's shape and its k-points can split them, and can lower the point group too. Wavenumbers are harmonic unless they're called anharmonic, and are for each element's commonest isotope. Whether a mode shows in infrared absorption or Raman scattering isn't calculated. A light atom's force constants and own wavenumbers are with every other atom held, along its three principal axes, and aren't lines of a spectrum. Its quartiles are those of the wavenumbers among which its kinetic energy along that axis is shared once all atoms move. Inside the host's bands these are rough, since they rest mostly on the perfect crystal's force constants, and are no sharp lines. A small v is a vacancy.", "structure_in_r²SCAN": {"shape": "One Li lies between the sites, with 5 O at 1.81 to 2.16 Å and 2 Hf at 2.42 to 2.59 Å.", "point_group": "C1", "atoms_Å": {"Li#1": "0.000 0.000 0.000", "O#2": "-0.916 1.442 0.595", "O#3": "-0.348 -1.060 1.500", "O#4": "1.826 0.932 -0.355", "O#5": "-0.437 0.558 -1.976", "O#6": "0.091 -1.903 -1.021", "Hf#7": "1.388 -0.528 -1.913", "Hf#8": "-2.204 -0.047 1.365"}, "largest_force_left_eV/Å": 0.005}, "electrons_in_r²SCAN": {"net_spin_μB": 0, "least_gap_within_one_spin_at_the_k_point_eV": 4.79, "energies_of_other_net_spins_above_it_unrelaxed_eV": {"2 μB": 4.8}}, "top_of_the_host's_phonon_bands_in_r²SCAN": "820 cm⁻¹, from the force constants of a perfect cell of 144 sites. Those lack the long-range field of the longest longitudinal optical waves, which may lie higher, or in a gap. Without that field a gap among the optical bands can also close, and a mode in it then isn't listed.", "local_modes": "In r²SCAN none was found about Li#1, whose motion is shared among the host's own modes, or only weakly localised.", "light_atoms_in_r²SCAN": [{"atom": "Li#1", "neighbours_Å": {"O#2": 1.809, "O#3": 1.869, "O#4": 2.081, "O#5": 2.1, "O#6": 2.161, "Hf#7": 2.422, "Hf#8": 2.593}, "principal_axes": [{"axis": "-0.70 0.36 0.61", "force_constant_eV/Å²": 12.8, "own_wavenumber_cm⁻¹": 704, "quartiles_cm⁻¹": [700, 730, 750]}, {"axis": "-0.01 -0.87 0.50", "force_constant_eV/Å²": 6.62, "own_wavenumber_cm⁻¹": 507, "quartiles_cm⁻¹": [480, 540, 550]}, {"axis": "0.71 0.34 0.61", "force_constant_eV/Å²": 1.61, "own_wavenumber_cm⁻¹": 250, "quartiles_cm⁻¹": [170, 250, 270]}]}], "own_wavenumber_of_Li#1_along_its_stiffest_axis": {"by_method_cm⁻¹": {"r²SCAN": 704, "HSE06": 704, "PBEsol": 689, "RPBE": 694, "r²SCAN with harder PAW files at 950 eV": 700}, "methods'_range_as_%_of_their_mean": 2.2}, "bonds_by_method_Å": {"mean from Li#1 to O#2 and O#3": {"r²SCAN": 1.839, "HSE06": 1.835, "PBEsol": 1.837, "RPBE": 1.848, "r²SCAN with harder PAW files at 950 eV": 1.839}}, "host_crystal": {"primitive_cell_Å": ["5.1136 0.0000 -0.0068", "0.0000 5.1816 0.0000", "-0.8647 0.0000 5.2237"], "supercell_matrices": {"96 sites": [[0, 0, -2], [2, 0, 1], [-1, -2, 0]]}}, "run_times": ["r²SCAN relaxation, force constants and local modes, in VASP, in the small cell (97 atoms): 2,040 s on 16 vCPUs (AMD EPYC).", "HSE06 relaxation and displacements, in VASP, in the small cell (97 atoms): 3,149 s on 32 vCPUs (Intel Xeon).", "PBEsol relaxation and displacements, in VASP, in the small cell (97 atoms): 674 s on 16 vCPUs (AMD EPYC).", "RPBE relaxation and displacements, in VASP, in the small cell (97 atoms): 934 s on 16 vCPUs (AMD EPYC).", "r²SCAN relaxation and displacements, in VASP, in the small cell, with harder PAW files at 950 eV (97 atoms): 2,850 s on 16 vCPUs (AMD EPYC).", "r²SCAN single point at another spin, in VASP, in the small cell (97 atoms): 164 s on 32 vCPUs (AMD EPYC)."]}